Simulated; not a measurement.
{"series": "Thermal ALD from Co(acac)2 and SiH3Cl", "what_changes": "the film or its face", "about": "These values are gathered from the members' own records, and the series may have further members that aren't given here. A pair of members is compared in the methods that have both. The methods disagree on it if two put it in opposite orders, each by more than any stated margin, and it's otherwise too close to tell if one is within that margin. Signs are counted likewise. A percentage is null where the mean size is within the margin. Agreement between methods doesn't show that they're right.", "quantities": [{"quantity": "the lowest temperature at which the precursor by itself goes on depositing its metal, or a carbide, nitride, oxide or phosphide of it, in K", "methods_and_checks": ["Our own mean-field simulations of thermal ALD on one face of the film, every 25 °C from 50 to 650 °C, with rate constants from plane-wave DFT: rev-vdW-DF2's structures and vibrations, and each functional's single points. Doses are 10 Pa of the precursor for 2 s and 100 Pa of each co-reactant for 10 s. optB88-vdW is close kin to rev-vdW-DF2, and RPBE has no dispersion, which can give a molecule a false barrier to landing. The model has only the film's own surface and buries free carbon only where a quantity says so, so it can miss the decomposition that ends a real window. It assumes that by-products never return, so that an uphill cycle can run, that a dose of Si or B limits itself, and that just one layer of a compound film can react in a cycle, and mixes freely. It also assumes that H and a co-reactant's own species don't crowd the precursor's, though in DFT's layers they do. Many windows rest on that, so a note gives rev-vdW-DF2's value with shared crowding where it differs. Each cycle has its own list of steps, whose choice can change a carbon-bearing precursor's growth hundreds of times, and decide whether there is any. A full layer can jam, since a step's products need their whole size in it, which can give a false lack of growth. Growth can be very sensitive to those sizes: making one residue 7% smaller cut one cycle's a hundredfold, and giving fragments that differ only in H their own sizes, in place of one, moved some onsets by over 200 K, in several functionals alike. Growth counts as the film's where it's near its composition, the precursor doesn't go on depositing with its residues, and no one foreign solid stays favoured, with over one atom a nm² of its foreign elements on the face, through all the doses (in unlimited growth, the precursor's) of the last cycle, or of most of the last ones where they swing. One usually is after some dose, so a real film may be impure. Growth doesn't count as self-limited where a longer dose of the precursor, or of a co-reactant with Al or Zn, was found to raise the deposit steeply, to several layers. All four functionals put every checked deposition from a halide, a carbonyl or RuO4 too far uphill, by about half of its enthalpy's mean size, so a lack of growth, or etching, may be false even where they agree. This model missed our pass mark against published processes (70% of each outcome right, and temperatures within 50 K, better than guessing their median and 75% in order). So did an earlier version, whose cases guided its changes. It ran at its own doses, on flat faces, and is fitted to no case, but wasn't built blind to any. Growth counted, self-limited or not, at any temperature that the paper tried, unless one foreign solid stayed favoured. The figures are rev-vdW-DF2's. Its new cases are too few for a pass. Of 6 processes that grew the metal, it grew it in 3, but all of those are just old cases with one more dose. In 6 that grew an oxide or a nitride, it grew no metal, but nothing else either. For 7 precursors, its temperatures of decomposition were a mean 219 K from the published ones (42% of the absolute temperature; +162 K with its sign), or 120 K (23%; +40 K) if their carbon can become graphite, against 85 K for guessing their median. Many of the published ones are only upper bounds, and one is disputed. On the old cases, which are no test of the changes, it grew the metal in 19 of the 24 that did (RPBE in 4, and rev-vdW-DF2 in 2 if every adsorbate crowds every other), and wrongly in 3 of the 11 that didn't. It was off by 78 K (16%; +58 K) in 18 lowest reported temperatures of growth, against 47 K for guessing, and by 267 K (50%; +255 K) in 8 of decomposition, or 126 K (24%; +37 K) with graphite, against 86 K. Temperatures outside 50 to 650 °C count as those ends, and without graphite 9 of the 15 precursors didn't decompose below 650 °C. Most of the processes that grew the metal burn the ligands of Ru, Rh or Ir, and none confirms the model's growth from a chloride, or of a silicide or an aluminide. The model also missed our pass mark on published processes for Co, Cu, Ni, Pt, W and four nitrides, with no silicide or aluminide among them. They were listed beforehand, but the model was then changed after runs on closely related cycles, and a few weren't calculated. In rev-vdW-DF2 it grew the metal in 13 of 15 that did (7 if every adsorbate crowds every other, and 4 in RPBE), though two of those were only a Cu precursor's own decomposition. The count stayed at 13 until more of nitrogen's steps were added, which made it 14, but that came after these results had been seen, so the gain is no test. It grew the metal in just 2 of 12 more that had been set aside as poorer tests. It grew a conducting nitride in 2 of 10 that did, and only from 450 °C. Of 28 that gave an oxide, another nitride or nothing, it wrongly grew the conductor in 11 (4 with that crowding), and nothing in 14. With O₂ or O₃ as the only co-reactant, all 12 processes of Co, Cu, Ni and W really gave oxides, but it gave the metal in 7. It was off by a mean 122 K (23% of the absolute temperature; +89 K with its sign) in 11 lowest reported temperatures of growth, most of all on the nitrides, against 79 K for guessing their median. In 11 temperatures of decomposition, many only bounds and none on Cu or Ni, it was off by 264 K (51%; +264 K), or 135 K (26%; +84 K) with graphite, against 66 K. Those figures count as 650 °C the 2 that didn't grow below that, and the 7 that didn't decompose (1 with graphite)."], "members": [{"member": "CoSi(100)", "note": "No temperature can be given in r²SCAN+rVV10, optB88-vdW and RPBE. With shared crowding, 648 K. Any metal from the precursor by itself grows at this compound face's rates, though it would soon cover the face, so such growth may be false. The precursor's carbon has no sink in the model's main runs, so any that stays shuts the face, and limits the growth by assumption. A lack of deposition by the precursor alone, or a window's upper end, is therefore no sign that it's stable. In the other limit, if its carbon can also become graphite with no barrier, which may be too easy, the precursor alone still stops up to 650 °C in rev-vdW-DF2. Other residues, or fragments that don't reach bare C, can still shut the face, so that is no sign of stability either. Each functional takes free Co(acac)2 at its own lowest spin, with 1 unpaired electron in rev-vdW-DF2, but 3 in r²SCAN+rVV10. On the face they all began from rev-vdW-DF2's spin, so one that favours another may bind it too weakly, by up to several tenths of an eV.", "rev-vdW-DF2": 773.0}, {"member": "CoSi₂(110)", "note": "No temperature can be given in rev-vdW-DF2, r²SCAN+rVV10, optB88-vdW and RPBE. The precursor's carbon has no sink in the model's main runs, so any that stays shuts the face, and limits the growth by assumption. A lack of deposition by the precursor alone, or a window's upper end, is therefore no sign that it's stable. In the other limit, if its carbon can also become graphite with no barrier, which may be too easy, the precursor alone still stops up to 650 °C in rev-vdW-DF2. Other residues, or fragments that don't reach bare C, can still shut the face, so that is no sign of stability either. Each functional takes free Co(acac)2 at its own lowest spin, with 1 unpaired electron in rev-vdW-DF2, but 3 in r²SCAN+rVV10. On the face they all began from rev-vdW-DF2's spin, so one that favours another may bind it too weakly, by up to several tenths of an eV. Near or below the simulated amounts of O*, DFT's layers rebuild the face or react, so their saturation is unsure, and a real face may go on reacting."}, {"member": "CoSi₂(111)", "note": "No temperature can be given in RPBE. With shared crowding, 773 K. Any metal from the precursor by itself grows at this compound face's rates, though it would soon cover the face, so such growth may be false. The precursor's carbon has no sink in the model's main runs, so any that stays shuts the face, and limits the growth by assumption. A lack of deposition by the precursor alone, or a window's upper end, is therefore no sign that it's stable. In the other limit, if its carbon can also become graphite with no barrier, which may be too easy, the precursor alone still stops up to 650 °C in rev-vdW-DF2. Other residues, or fragments that don't reach bare C, can still shut the face, so that is no sign of stability either. Each functional takes free Co(acac)2 at its own lowest spin, with 1 unpaired electron in rev-vdW-DF2, but 3 in r²SCAN+rVV10. On the face they all began from rev-vdW-DF2's spin, so one that favours another may bind it too weakly, by up to several tenths of an eV. Near or below the simulated amounts of O*, DFT's layers rebuild the face or react, so their saturation is unsure, and a real face may go on reacting.", "rev-vdW-DF2": 748.0, "r²SCAN+rVV10": 823.0, "optB88-vdW": 798.0}]}, {"quantity": "the lowest temperature at which one dose of the precursor by itself leaves a C atom a nm² in broken ligands, in K", "methods_and_checks": ["Our own mean-field simulations of thermal ALD on one face of the film, every 25 °C from 50 to 650 °C, with rate constants from plane-wave DFT: rev-vdW-DF2's structures and vibrations, and each functional's single points. Doses are 10 Pa of the precursor for 2 s and 100 Pa of each co-reactant for 10 s. optB88-vdW is close kin to rev-vdW-DF2, and RPBE has no dispersion, which can give a molecule a false barrier to landing. The model has only the film's own surface and buries free carbon only where a quantity says so, so it can miss the decomposition that ends a real window. It assumes that by-products never return, so that an uphill cycle can run, that a dose of Si or B limits itself, and that just one layer of a compound film can react in a cycle, and mixes freely. It also assumes that H and a co-reactant's own species don't crowd the precursor's, though in DFT's layers they do. Many windows rest on that, so a note gives rev-vdW-DF2's value with shared crowding where it differs. Each cycle has its own list of steps, whose choice can change a carbon-bearing precursor's growth hundreds of times, and decide whether there is any. A full layer can jam, since a step's products need their whole size in it, which can give a false lack of growth. Growth can be very sensitive to those sizes: making one residue 7% smaller cut one cycle's a hundredfold, and giving fragments that differ only in H their own sizes, in place of one, moved some onsets by over 200 K, in several functionals alike. Growth counts as the film's where it's near its composition, the precursor doesn't go on depositing with its residues, and no one foreign solid stays favoured, with over one atom a nm² of its foreign elements on the face, through all the doses (in unlimited growth, the precursor's) of the last cycle, or of most of the last ones where they swing. One usually is after some dose, so a real film may be impure. Growth doesn't count as self-limited where a longer dose of the precursor, or of a co-reactant with Al or Zn, was found to raise the deposit steeply, to several layers. All four functionals put every checked deposition from a halide, a carbonyl or RuO4 too far uphill, by about half of its enthalpy's mean size, so a lack of growth, or etching, may be false even where they agree. This model missed our pass mark against published processes (70% of each outcome right, and temperatures within 50 K, better than guessing their median and 75% in order). So did an earlier version, whose cases guided its changes. It ran at its own doses, on flat faces, and is fitted to no case, but wasn't built blind to any. Growth counted, self-limited or not, at any temperature that the paper tried, unless one foreign solid stayed favoured. The figures are rev-vdW-DF2's. Its new cases are too few for a pass. Of 6 processes that grew the metal, it grew it in 3, but all of those are just old cases with one more dose. In 6 that grew an oxide or a nitride, it grew no metal, but nothing else either. For 7 precursors, its temperatures of decomposition were a mean 219 K from the published ones (42% of the absolute temperature; +162 K with its sign), or 120 K (23%; +40 K) if their carbon can become graphite, against 85 K for guessing their median. Many of the published ones are only upper bounds, and one is disputed. On the old cases, which are no test of the changes, it grew the metal in 19 of the 24 that did (RPBE in 4, and rev-vdW-DF2 in 2 if every adsorbate crowds every other), and wrongly in 3 of the 11 that didn't. It was off by 78 K (16%; +58 K) in 18 lowest reported temperatures of growth, against 47 K for guessing, and by 267 K (50%; +255 K) in 8 of decomposition, or 126 K (24%; +37 K) with graphite, against 86 K. Temperatures outside 50 to 650 °C count as those ends, and without graphite 9 of the 15 precursors didn't decompose below 650 °C. Most of the processes that grew the metal burn the ligands of Ru, Rh or Ir, and none confirms the model's growth from a chloride, or of a silicide or an aluminide. The model also missed our pass mark on published processes for Co, Cu, Ni, Pt, W and four nitrides, with no silicide or aluminide among them. They were listed beforehand, but the model was then changed after runs on closely related cycles, and a few weren't calculated. In rev-vdW-DF2 it grew the metal in 13 of 15 that did (7 if every adsorbate crowds every other, and 4 in RPBE), though two of those were only a Cu precursor's own decomposition. The count stayed at 13 until more of nitrogen's steps were added, which made it 14, but that came after these results had been seen, so the gain is no test. It grew the metal in just 2 of 12 more that had been set aside as poorer tests. It grew a conducting nitride in 2 of 10 that did, and only from 450 °C. Of 28 that gave an oxide, another nitride or nothing, it wrongly grew the conductor in 11 (4 with that crowding), and nothing in 14. With O₂ or O₃ as the only co-reactant, all 12 processes of Co, Cu, Ni and W really gave oxides, but it gave the metal in 7. It was off by a mean 122 K (23% of the absolute temperature; +89 K with its sign) in 11 lowest reported temperatures of growth, most of all on the nitrides, against 79 K for guessing their median. In 11 temperatures of decomposition, many only bounds and none on Cu or Ni, it was off by 264 K (51%; +264 K), or 135 K (26%; +84 K) with graphite, against 66 K. Those figures count as 650 °C the 2 that didn't grow below that, and the 7 that didn't decompose (1 with graphite)."], "members": [{"member": "CoSi(100)", "note": "None up to 923 K in RPBE. Perhaps lower in rev-vdW-DF2, r²SCAN+rVV10 and optB88-vdW. Any metal from the precursor by itself grows at this compound face's rates, though it would soon cover the face, so such growth may be false. The precursor's carbon has no sink in the model's main runs, so any that stays shuts the face, and limits the growth by assumption. A lack of deposition by the precursor alone, or a window's upper end, is therefore no sign that it's stable. In the other limit, if its carbon can also become graphite with no barrier, which may be too easy, the precursor alone still stops up to 650 °C in rev-vdW-DF2. Other residues, or fragments that don't reach bare C, can still shut the face, so that is no sign of stability either. Each functional takes free Co(acac)2 at its own lowest spin, with 1 unpaired electron in rev-vdW-DF2, but 3 in r²SCAN+rVV10. On the face they all began from rev-vdW-DF2's spin, so one that favours another may bind it too weakly, by up to several tenths of an eV.", "rev-vdW-DF2": 323.0, "r²SCAN+rVV10": 323.0, "optB88-vdW": 323.0}, {"member": "CoSi₂(110)", "note": "None up to 923 K in RPBE. Perhaps lower in rev-vdW-DF2, r²SCAN+rVV10 and optB88-vdW. The precursor's carbon has no sink in the model's main runs, so any that stays shuts the face, and limits the growth by assumption. A lack of deposition by the precursor alone, or a window's upper end, is therefore no sign that it's stable. In the other limit, if its carbon can also become graphite with no barrier, which may be too easy, the precursor alone still stops up to 650 °C in rev-vdW-DF2. Other residues, or fragments that don't reach bare C, can still shut the face, so that is no sign of stability either. Each functional takes free Co(acac)2 at its own lowest spin, with 1 unpaired electron in rev-vdW-DF2, but 3 in r²SCAN+rVV10. On the face they all began from rev-vdW-DF2's spin, so one that favours another may bind it too weakly, by up to several tenths of an eV. Near or below the simulated amounts of O*, DFT's layers rebuild the face or react, so their saturation is unsure, and a real face may go on reacting.", "rev-vdW-DF2": 323.0, "r²SCAN+rVV10": 323.0, "optB88-vdW": 323.0}, {"member": "CoSi₂(111)", "note": "None up to 923 K in RPBE. Perhaps lower in rev-vdW-DF2, r²SCAN+rVV10 and optB88-vdW. Any metal from the precursor by itself grows at this compound face's rates, though it would soon cover the face, so such growth may be false. The precursor's carbon has no sink in the model's main runs, so any that stays shuts the face, and limits the growth by assumption. A lack of deposition by the precursor alone, or a window's upper end, is therefore no sign that it's stable. In the other limit, if its carbon can also become graphite with no barrier, which may be too easy, the precursor alone still stops up to 650 °C in rev-vdW-DF2. Other residues, or fragments that don't reach bare C, can still shut the face, so that is no sign of stability either. Each functional takes free Co(acac)2 at its own lowest spin, with 1 unpaired electron in rev-vdW-DF2, but 3 in r²SCAN+rVV10. On the face they all began from rev-vdW-DF2's spin, so one that favours another may bind it too weakly, by up to several tenths of an eV. Near or below the simulated amounts of O*, DFT's layers rebuild the face or react, so their saturation is unsure, and a real face may go on reacting.", "rev-vdW-DF2": 323.0, "r²SCAN+rVV10": 323.0, "optB88-vdW": 323.0}], "agreement": {"margin": 25.0, "all methods": {"on_each_member's_sign": {"agree": 3, "disagree": 0}, "on_each_pair's_order": {"agree": 0, "disagree": 0, "too_close_to_tell": 3}}, "r²SCAN+rVV10 against rev-vdW-DF2": {"on_each_member's_sign": {"agree": 3, "disagree": 0}, "on_each_pair's_order": {"agree": 0, "disagree": 0, "too_close_to_tell": 3}, "mean_difference": 0.0, "mean_absolute_difference_as_percent_of_the_mean_size": 0.0, "mean_absolute_difference_in_changes_between_members_as_percent_of_their_mean_size": null}, "optB88-vdW against rev-vdW-DF2": {"on_each_member's_sign": {"agree": 3, "disagree": 0}, "on_each_pair's_order": {"agree": 0, "disagree": 0, "too_close_to_tell": 3}, "mean_difference": 0.0, "mean_absolute_difference_as_percent_of_the_mean_size": 0.0, "mean_absolute_difference_in_changes_between_members_as_percent_of_their_mean_size": null}}}, {"quantity": "the width of the film's window of self-limited growth up to 400 °C, in K (25 for each temperature in it)", "methods_and_checks": ["Our own mean-field simulations of thermal ALD on one face of the film, every 25 °C from 50 to 650 °C, with rate constants from plane-wave DFT: rev-vdW-DF2's structures and vibrations, and each functional's single points. Doses are 10 Pa of the precursor for 2 s and 100 Pa of each co-reactant for 10 s. optB88-vdW is close kin to rev-vdW-DF2, and RPBE has no dispersion, which can give a molecule a false barrier to landing. The model has only the film's own surface and buries free carbon only where a quantity says so, so it can miss the decomposition that ends a real window. It assumes that by-products never return, so that an uphill cycle can run, that a dose of Si or B limits itself, and that just one layer of a compound film can react in a cycle, and mixes freely. It also assumes that H and a co-reactant's own species don't crowd the precursor's, though in DFT's layers they do. Many windows rest on that, so a note gives rev-vdW-DF2's value with shared crowding where it differs. Each cycle has its own list of steps, whose choice can change a carbon-bearing precursor's growth hundreds of times, and decide whether there is any. A full layer can jam, since a step's products need their whole size in it, which can give a false lack of growth. Growth can be very sensitive to those sizes: making one residue 7% smaller cut one cycle's a hundredfold, and giving fragments that differ only in H their own sizes, in place of one, moved some onsets by over 200 K, in several functionals alike. Growth counts as the film's where it's near its composition, the precursor doesn't go on depositing with its residues, and no one foreign solid stays favoured, with over one atom a nm² of its foreign elements on the face, through all the doses (in unlimited growth, the precursor's) of the last cycle, or of most of the last ones where they swing. One usually is after some dose, so a real film may be impure. Growth doesn't count as self-limited where a longer dose of the precursor, or of a co-reactant with Al or Zn, was found to raise the deposit steeply, to several layers. All four functionals put every checked deposition from a halide, a carbonyl or RuO4 too far uphill, by about half of its enthalpy's mean size, so a lack of growth, or etching, may be false even where they agree. This model missed our pass mark against published processes (70% of each outcome right, and temperatures within 50 K, better than guessing their median and 75% in order). So did an earlier version, whose cases guided its changes. It ran at its own doses, on flat faces, and is fitted to no case, but wasn't built blind to any. Growth counted, self-limited or not, at any temperature that the paper tried, unless one foreign solid stayed favoured. The figures are rev-vdW-DF2's. Its new cases are too few for a pass. Of 6 processes that grew the metal, it grew it in 3, but all of those are just old cases with one more dose. In 6 that grew an oxide or a nitride, it grew no metal, but nothing else either. For 7 precursors, its temperatures of decomposition were a mean 219 K from the published ones (42% of the absolute temperature; +162 K with its sign), or 120 K (23%; +40 K) if their carbon can become graphite, against 85 K for guessing their median. Many of the published ones are only upper bounds, and one is disputed. On the old cases, which are no test of the changes, it grew the metal in 19 of the 24 that did (RPBE in 4, and rev-vdW-DF2 in 2 if every adsorbate crowds every other), and wrongly in 3 of the 11 that didn't. It was off by 78 K (16%; +58 K) in 18 lowest reported temperatures of growth, against 47 K for guessing, and by 267 K (50%; +255 K) in 8 of decomposition, or 126 K (24%; +37 K) with graphite, against 86 K. Temperatures outside 50 to 650 °C count as those ends, and without graphite 9 of the 15 precursors didn't decompose below 650 °C. Most of the processes that grew the metal burn the ligands of Ru, Rh or Ir, and none confirms the model's growth from a chloride, or of a silicide or an aluminide. The model also missed our pass mark on published processes for Co, Cu, Ni, Pt, W and four nitrides, with no silicide or aluminide among them. They were listed beforehand, but the model was then changed after runs on closely related cycles, and a few weren't calculated. In rev-vdW-DF2 it grew the metal in 13 of 15 that did (7 if every adsorbate crowds every other, and 4 in RPBE), though two of those were only a Cu precursor's own decomposition. The count stayed at 13 until more of nitrogen's steps were added, which made it 14, but that came after these results had been seen, so the gain is no test. It grew the metal in just 2 of 12 more that had been set aside as poorer tests. It grew a conducting nitride in 2 of 10 that did, and only from 450 °C. Of 28 that gave an oxide, another nitride or nothing, it wrongly grew the conductor in 11 (4 with that crowding), and nothing in 14. With O₂ or O₃ as the only co-reactant, all 12 processes of Co, Cu, Ni and W really gave oxides, but it gave the metal in 7. It was off by a mean 122 K (23% of the absolute temperature; +89 K with its sign) in 11 lowest reported temperatures of growth, most of all on the nitrides, against 79 K for guessing their median. In 11 temperatures of decomposition, many only bounds and none on Cu or Ni, it was off by 264 K (51%; +264 K), or 135 K (26%; +84 K) with graphite, against 66 K. Those figures count as 650 °C the 2 that didn't grow below that, and the 7 that didn't decompose (1 with graphite)."], "members": [{"member": "CoSi(100)", "note": "Any metal from the precursor by itself grows at this compound face's rates, though it would soon cover the face, so such growth may be false. The precursor's carbon has no sink in the model's main runs, so any that stays shuts the face, and limits the growth by assumption. A lack of deposition by the precursor alone, or a window's upper end, is therefore no sign that it's stable. In the other limit, if its carbon can also become graphite with no barrier, which may be too easy, the precursor alone still stops up to 650 °C in rev-vdW-DF2. Other residues, or fragments that don't reach bare C, can still shut the face, so that is no sign of stability either. Each functional takes free Co(acac)2 at its own lowest spin, with 1 unpaired electron in rev-vdW-DF2, but 3 in r²SCAN+rVV10. On the face they all began from rev-vdW-DF2's spin, so one that favours another may bind it too weakly, by up to several tenths of an eV.", "rev-vdW-DF2": 0.0, "r²SCAN+rVV10": 0.0, "optB88-vdW": 0.0, "RPBE": 0.0}, {"member": "CoSi₂(110)", "note": "The precursor's carbon has no sink in the model's main runs, so any that stays shuts the face, and limits the growth by assumption. A lack of deposition by the precursor alone, or a window's upper end, is therefore no sign that it's stable. In the other limit, if its carbon can also become graphite with no barrier, which may be too easy, the precursor alone still stops up to 650 °C in rev-vdW-DF2. Other residues, or fragments that don't reach bare C, can still shut the face, so that is no sign of stability either. Each functional takes free Co(acac)2 at its own lowest spin, with 1 unpaired electron in rev-vdW-DF2, but 3 in r²SCAN+rVV10. On the face they all began from rev-vdW-DF2's spin, so one that favours another may bind it too weakly, by up to several tenths of an eV. Near or below the simulated amounts of O* and SiCl*, DFT's layers rebuild the face or react, so their saturation is unsure, and a real face may go on reacting.", "rev-vdW-DF2": 0.0, "r²SCAN+rVV10": 0.0, "optB88-vdW": 0.0, "RPBE": 0.0}, {"member": "CoSi₂(111)", "note": "Any metal from the precursor by itself grows at this compound face's rates, though it would soon cover the face, so such growth may be false. The precursor's carbon has no sink in the model's main runs, so any that stays shuts the face, and limits the growth by assumption. A lack of deposition by the precursor alone, or a window's upper end, is therefore no sign that it's stable. In the other limit, if its carbon can also become graphite with no barrier, which may be too easy, the precursor alone still stops up to 650 °C in rev-vdW-DF2. Other residues, or fragments that don't reach bare C, can still shut the face, so that is no sign of stability either. Each functional takes free Co(acac)2 at its own lowest spin, with 1 unpaired electron in rev-vdW-DF2, but 3 in r²SCAN+rVV10. On the face they all began from rev-vdW-DF2's spin, so one that favours another may bind it too weakly, by up to several tenths of an eV. Near or below the simulated amounts of O*, DFT's layers rebuild the face or react, so their saturation is unsure, and a real face may go on reacting.", "rev-vdW-DF2": 0.0, "r²SCAN+rVV10": 0.0, "optB88-vdW": 0.0, "RPBE": 0.0}], "agreement": {"margin": 25.0, "all methods but RPBE": {"on_each_member's_sign": {"agree": 0, "disagree": 0, "too_close_to_tell": 3}, "on_each_pair's_order": {"agree": 0, "disagree": 0, "too_close_to_tell": 3}}, "all methods": {"on_each_member's_sign": {"agree": 0, "disagree": 0, "too_close_to_tell": 3}, "on_each_pair's_order": {"agree": 0, "disagree": 0, "too_close_to_tell": 3}}, "r²SCAN+rVV10 against rev-vdW-DF2": {"on_each_member's_sign": {"agree": 0, "disagree": 0, "too_close_to_tell": 3}, "on_each_pair's_order": {"agree": 0, "disagree": 0, "too_close_to_tell": 3}, "mean_difference": 0.0, "mean_absolute_difference_as_percent_of_the_mean_size": null, "mean_absolute_difference_in_changes_between_members_as_percent_of_their_mean_size": null}, "optB88-vdW against rev-vdW-DF2": {"on_each_member's_sign": {"agree": 0, "disagree": 0, "too_close_to_tell": 3}, "on_each_pair's_order": {"agree": 0, "disagree": 0, "too_close_to_tell": 3}, "mean_difference": 0.0, "mean_absolute_difference_as_percent_of_the_mean_size": null, "mean_absolute_difference_in_changes_between_members_as_percent_of_their_mean_size": null}, "RPBE against rev-vdW-DF2": {"on_each_member's_sign": {"agree": 0, "disagree": 0, "too_close_to_tell": 3}, "on_each_pair's_order": {"agree": 0, "disagree": 0, "too_close_to_tell": 3}, "mean_difference": 0.0, "mean_absolute_difference_as_percent_of_the_mean_size": null, "mean_absolute_difference_in_changes_between_members_as_percent_of_their_mean_size": null}}}]}